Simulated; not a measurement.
{"material": "Pmc2₁ AlInN₂(110) [wurtzite (10-10)] on P-3m1 AgScSe₂(10-10)", "family": "junctions of semiconductors and insulators", "design": {"substrate": "AgScSe2", "film": "AlInN2", "fit": 1}, "method": "One abrupt interface between two stoichiometric slabs in vacuum, at 0 K, with the film strained to the substrate. Indices are on the axes of each space group's standard setting. Each crystal was relaxed beforehand in r²SCAN+rVV10 in VASP. The learned potential PET-MAD ranked its faces and endings, and with D3 chose the arrangement, and but for magnetic metals and some other magnets set the film's thinning and inner displacements and each slab's far face, which DFT holds as they are. r²SCAN+rVV10 in our DFT code (PAW, 480 eV, dipole correction) relaxed up to 6 Å on each side of the interface, and the same atoms of each slab alone, for up to three pairs of endings. The values are those of the pair with the highest work of separation less the cost of its two cuts, which is the potential's less what the bare slabs gain in DFT. Band edges are those of the unstrained bulk crystals in HSE06, plus any spin–orbit shift from r²SCAN in VASP, lined up by the atoms' potentials in each slab's middle, and followed to the interface along any field there.", "check_against_measurements": {"summary": "The valence offsets were compared with published measurements on 103 pairs, whatever face was measured, and the conduction offsets on 40, many of them derived from measured gaps. They were 0.91 and 0.93 eV off (root mean square). Half of the valence offsets were within 0.38 eV, but 19 missed by over 1 eV, and the worst by 3.9 eV. Sorted afterwards, those with a face that is said to be made neutral by a partly filled plane, or with a warning of a field, did no better than predicting no change, and those with a gap of over 6 eV were about 1.2 eV off. The work and the dipole are unchecked. About a fifth of the library was added after this comparison: most of its magnets, ordered alloys and semimetals, every crystal of over 24 atoms, and those with Pr, Nd or a noble gas.", "properties": {"valence offset": {"bar": "missed, with a mean error in a change of 0.92 eV, against a bar of 0.35 and 1.76 for predicting no change", "least_change_taken_as_resolved": "0.95 eV"}, "conduction offset": {"bar": "missed, with a mean error in a change of 0.70 eV, against a bar of 0.35 and 1.42 for predicting no change", "least_change_taken_as_resolved": "0.95 eV"}}}, "warnings": ["AlInN₂ is a small ordered cell, which stands for a crystal whose mixed atoms are usually disordered. Its gap and band edges may differ from a random one's by a few tenths of an eV.", "Nothing tests how far the two crystals would react in time, or whether this interface could be grown. Other faces, endings or oxygen contents can give very different values."], "caution": "Some of these results are doubtful; see the notes after them.", "substrate": {"formula": "AgScSe2", "space_group": "P-3m1", "lattice_lengths_A": [3.885, 3.885, 6.591], "face": "(10-10)", "cells_in_the_ending": 1, "outer_planes_before_relaxing": "Se, AgSc at 1.1 Å, Se at 2.2 Å", "on_the_relaxed_bare_face": "each element's outermost atom lies at a depth of 0.0 Å for Se, 1.2 Å for Ag and 1.2 Å for Sc", "hse06_gap_eV": 1.35, "r2scan_rvv10_gap_without_spin_orbit_coupling_eV": 0.91, "spin_orbit_coupling_included": true, "bare_ionisation_energy_eV": 5.8, "bare_electron_affinity_eV": 4.45}, "film": {"formula": "AlInN2", "space_group": "Pmc2_1", "lattice_lengths_A": [3.288, 5.762, 5.368], "face": "(110)", "cells_in_the_ending": 1, "outer_planes_before_relaxing": "AlInN₂, AlInN₂ at 1.0 Å, AlInN₂ at 2.9 Å", "on_the_relaxed_bare_face": "each element's outermost atom lies at a depth of 0.0 Å for N, 0.0 Å for In and 0.4 Å for Al", "note": "The lattice lengths are the unstrained crystal's, and the bare levels the strained film's.", "hse06_gap_eV": 2.51, "r2scan_rvv10_gap_without_spin_orbit_coupling_eV": 1.75, "spin_orbit_coupling_included": true, "bare_ionisation_energy_eV": 6.06, "bare_electron_affinity_eV": 3.54}, "fit": "3 cells of AlInN₂(110) on 4 of AgScSe₂(10-10), with [1-10] along [0001], in 102.4 Å² and 280 atoms; the film is strained by −0.7% and −3.5% in the plane and +1.7% along its normal", "values": {"valence_offset_eV": -1.47, "conduction_offset_eV": -0.31, "work_of_separation_J_per_m2": 1.29, "shortest_distance_across_A": 1.91, "interface_dipole_eV": -1.21, "alignment": "staggered (type II), with the lower conduction edge in AlInN₂ and the higher valence edge in AgScSe₂"}, "standard_errors": {}, "definitions": {"valence_offset_eV": "The film's valence edge less the substrate's.", "conduction_offset_eV": "The film's conduction edge less the substrate's.", "work_of_separation_J_per_m2": "The energy to part the interface into two relaxed slabs, with the film still strained.", "shortest_distance_across_A": "The shortest distance between an atom of the substrate and one of the film.", "interface_dipole_eV": "How far joining raises the film's levels against the substrate's, from where a common vacuum level puts them."}, "search": ["the learned potential PET-MAD, with D3's dispersion, relaxed 32 placings, and has a work of separation of 1.30 J/m² for this one", "AgScSe₂ ends, before relaxing and in one cell of its face, in Se, AgSc at 1.1 Å, Se at 2.2 Å", "AlInN₂ ends, before relaxing and in one cell of its face, in AlInN₂, AlInN₂ at 1.0 Å, AlInN₂ at 2.9 Å", "AlInN₂'s indices are on its ordered cell's axes, and its (110) is the (10-10) face of its parent wurtzite"], "other_endings": [], "bonding": "shortest distance across 1.91 Å (N–Se, the film's atom first); contacts within 1.17 times their covalent radii and 0.7 Å of both atoms' shortest: N–Se 1.0 per nm² at 1.91 Å, N–Ag 2.9 per nm² at 2.13–2.21 Å, N–Sc 2.0 per nm² at 2.18–2.19 Å, Al–Se 2.9 per nm² at 2.45–2.54 Å, In–Ag 2.0 per nm² at 2.75–2.83 Å, In–Se 2.0 per nm² at 2.79–2.80 Å", "structure": {"cell_A": [[0.0, 6.591, 0.0], [-15.54, 0.0, 0.0], [0.0, 0.0, 56.0]], "symbols": "Se Ag Sc Se Se Ag Sc Se Se Ag Sc Se Se Ag Sc Se Se Ag Sc Se Se Ag Sc Se Se Ag Sc Se Se Ag Sc Se Se Ag Sc Se Se Ag Sc Se Se Ag Sc Se Se Ag Sc Se Se Ag Sc Se Se Ag Sc Se Se Ag Sc Se Se Ag Sc Se Se Ag Sc Se Se Ag Sc Se Se Ag Sc Se Se Ag Sc Se Se Ag Sc Se Se Ag Sc Se Se Ag Sc Se Se Ag Sc Se Se Ag Sc Se Se Ag Sc Se Se Ag Sc Se Se Ag Sc Se N In Al N N Al In N N In Al N N Al In N N In Al N N Al In N N In Al N N Al In N N In Al N N Al In N N In Al N N Al In N N In Al N N Al In N N In Al N N Al In N N In Al N N Al In N N In Al N N Al In N N In Al N N Al In N N In Al N N Al In N N In Al N N Al In N N In Al N N Al In N N In Al N N Al In N N In Al N N Al In N N In Al N N Al In N N In Al N N Al In N N In Al N N Al In N N In Al N N Al In N N In Al N N Al In N", "substrate_atoms": 112, "positions_from_the_learned_potential_A": [[-9.71, 1.6, 6.74], [-11.66, 6.53, 7.98], [-11.66, 2.93, 7.93], [-9.71, 4.68, 8.84], [-11.66, 1.69, 10.22], [-9.71, 6.48, 11.16], [-9.71, 3.29, 11.22], [-11.66, 4.83, 12.34], [-9.71, 1.76, 13.46], [-11.66, 0.0, 14.58], [-11.66, 3.3, 14.58], [-9.71, 4.83, 15.7], [-11.66, 1.76, 16.82], [-9.71, 0.0, 17.94], [-9.71, 3.3, 17.94], [-7.77, 4.83, 19.07], [-9.71, 1.76, 20.19], [-11.66, 0.0, 21.31], [-11.66, 3.3, 21.31], [-9.71, 4.83, 22.43], [-11.66, 1.76, 23.55], [-9.5, 6.48, 24.63], [-9.61, 3.32, 24.6], [-7.8, 4.76, 25.98], [-9.55, 1.66, 26.75], [-11.46, 0.02, 27.89], [-11.7, 2.95, 27.54], [-10.24, 4.51, 28.98], [-5.83, 1.6, 6.74], [-7.77, 6.53, 7.98], [-7.77, 2.93, 7.93], [-5.83, 4.68, 8.84], [-7.77, 1.69, 10.22], [-5.83, 6.48, 11.16], [-5.83, 3.29, 11.22], [-7.77, 4.83, 12.34], [-5.83, 1.76, 13.46], [-7.77, 0.0, 14.58], [-7.77, 3.3, 14.58], [-5.83, 4.83, 15.7], [-7.77, 1.76, 16.82], [-5.83, 0.0, 17.94], [-5.83, 3.3, 17.94], [-3.89, 4.83, 19.07], [-5.83, 1.76, 20.19], [-7.77, 0.0, 21.31], [-7.77, 3.3, 21.31], [-5.83, 4.83, 22.43], [-7.77, 1.76, 23.55], [-5.91, 0.11, 25.61], [-5.8, 3.39, 24.78], [-3.84, 4.88, 25.91], [-5.83, 2.09, 27.4], [-8.98, 0.82, 29.02], [-7.83, 3.58, 28.65], [-5.7, 5.16, 28.96], [-1.94, 1.6, 6.74], [-3.89, 6.53, 7.98], [-3.89, 2.93, 7.93], [-1.94, 4.68, 8.84], [-3.89, 1.69, 10.22], [-1.94, 6.48, 11.16], [-1.94, 3.29, 11.22], [-3.89, 4.83, 12.34], [-1.94, 1.76, 13.46], [-3.89, 0.0, 14.58], [-3.89, 3.3, 14.58], [-1.94, 4.83, 15.7], [-3.89, 1.76, 16.82], [-1.94, 0.0, 17.94], [-1.94, 3.3, 17.94], [-0.0, 4.83, 19.07], [-1.94, 1.76, 20.19], [-3.89, 0.0, 21.31], [-3.89, 3.3, 21.31], [-1.94, 4.83, 22.43], [-3.89, 1.76, 23.55], [-2.1, 0.05, 24.79], [-2.04, 3.34, 24.66], [-15.51, 4.83, 25.6], [-2.05, 1.94, 27.17], [-4.03, 0.94, 28.9], [-3.42, 3.83, 28.66], [-1.21, 5.34, 28.77], [-13.6, 1.6, 6.74], [-0.0, 6.53, 7.98], [-0.0, 2.93, 7.93], [-13.6, 4.68, 8.84], [-0.0, 1.69, 10.22], [-13.6, 6.48, 11.16], [-13.6, 3.29, 11.22], [-15.54, 4.83, 12.34], [-13.6, 1.76, 13.46], [-15.54, 0.0, 14.58], [-15.54, 3.3, 14.58], [-13.6, 4.83, 15.7], [-15.54, 1.76, 16.82], [-13.6, 0.0, 17.94], [-13.6, 3.3, 17.94], [-11.66, 4.83, 19.07], [-13.6, 1.76, 20.19], [-15.54, 0.0, 21.31], [-15.54, 3.3, 21.31], [-13.6, 4.83, 22.43], [-15.54, 1.76, 23.55], [-13.58, 6.57, 24.44], [-13.63, 3.27, 24.52], [-11.71, 4.78, 25.72], [-13.75, 1.49, 26.69], [-14.08, 0.5, 28.98], [-15.51, 3.3, 27.64], [-13.53, 4.15, 29.13], [-10.9, 2.0, 49.26], [-8.85, 2.08, 49.24], [-8.9, 5.42, 48.9], [-10.61, 5.58, 49.25], [-8.02, 0.34, 48.43], [-6.16, 0.43, 48.39], [-6.14, 3.84, 48.37], [-8.28, 3.85, 48.19], [-10.92, 0.38, 46.46], [-8.77, 0.49, 46.39], [-8.8, 3.81, 46.31], [-10.65, 3.95, 46.31], [-8.05, 5.31, 45.51], [-6.19, 5.42, 45.44], [-6.16, 2.19, 45.4], [-8.32, 2.27, 45.32], [-10.92, 5.36, 43.57], [-8.76, 5.45, 43.52], [-8.8, 2.21, 43.46], [-10.65, 2.34, 43.4], [-8.06, 3.69, 42.61], [-6.21, 3.82, 42.54], [-6.17, 0.58, 42.48], [-8.33, 0.66, 42.43], [-10.92, 3.75, 40.67], [-8.76, 3.83, 40.62], [-8.8, 0.59, 40.56], [-10.65, 0.72, 40.49], [-8.06, 2.07, 39.7], [-6.21, 2.2, 39.64], [-6.17, 5.55, 39.57], [-8.33, 5.63, 39.52], [-10.92, 2.13, 37.77], [-8.76, 2.21, 37.72], [-8.8, 5.56, 37.65], [-10.65, 5.69, 37.59], [-8.06, 0.45, 36.8], [-6.21, 0.58, 36.73], [-6.17, 3.93, 36.67], [-8.33, 4.01, 36.62], [-10.91, 0.54, 34.88], [-8.76, 0.6, 34.8], [-8.8, 3.95, 34.76], [-10.65, 4.06, 34.67], [-8.06, 5.41, 33.88], [-6.2, 5.56, 33.92], [-6.17, 2.29, 33.78], [-8.32, 2.41, 33.71], [-10.87, 5.6, 32.04], [-8.71, 5.5, 31.86], [-8.73, 2.33, 31.84], [-10.6, 2.44, 31.75], [-7.93, 3.72, 30.81], [-6.15, 4.02, 31.17], [-6.11, 0.63, 30.83], [-8.21, 0.76, 30.97], [-0.54, 2.0, 49.26], [-14.03, 2.08, 49.24], [-14.08, 5.42, 48.9], [-0.25, 5.58, 49.25], [-13.2, 0.34, 48.43], [-11.34, 0.43, 48.39], [-11.32, 3.84, 48.37], [-13.46, 3.85, 48.19], [-0.56, 0.38, 46.46], [-13.95, 0.49, 46.39], [-13.98, 3.81, 46.31], [-0.29, 3.95, 46.31], [-13.23, 5.31, 45.51], [-11.37, 5.42, 45.44], [-11.34, 2.19, 45.4], [-13.5, 2.27, 45.32], [-0.56, 5.36, 43.57], [-13.94, 5.45, 43.52], [-13.98, 2.21, 43.46], [-0.29, 2.34, 43.4], [-13.24, 3.69, 42.61], [-11.39, 3.82, 42.54], [-11.35, 0.58, 42.48], [-13.51, 0.66, 42.43], [-0.56, 3.75, 40.67], [-13.94, 3.83, 40.62], [-13.98, 0.59, 40.56], [-0.29, 0.72, 40.49], [-13.24, 2.07, 39.7], [-11.39, 2.2, 39.64], [-11.35, 5.55, 39.57], [-13.51, 5.63, 39.52], [-0.56, 2.13, 37.77], [-13.94, 2.21, 37.72], [-13.98, 5.56, 37.65], [-0.29, 5.69, 37.59], [-13.24, 0.45, 36.8], [-11.39, 0.58, 36.73], [-11.35, 3.93, 36.67], [-13.51, 4.01, 36.62], [-0.56, 0.55, 34.85], [-13.94, 0.62, 34.82], [-13.98, 3.96, 34.77], [-0.29, 4.07, 34.67], [-13.22, 5.43, 33.92], [-11.37, 5.58, 33.88], [-11.36, 2.29, 33.75], [-13.53, 2.44, 33.69], [-0.59, 5.55, 32.02], [-13.98, 5.58, 31.98], [-14.0, 2.36, 31.84], [-0.31, 2.55, 31.6], [-13.14, 3.84, 30.96], [-11.27, 4.03, 31.15], [-11.38, 0.71, 30.68], [-13.51, 0.79, 31.04], [-5.72, 2.0, 49.26], [-3.67, 2.08, 49.24], [-3.72, 5.42, 48.9], [-5.43, 5.58, 49.25], [-2.84, 0.34, 48.43], [-0.98, 0.43, 48.39], [-0.96, 3.84, 48.37], [-3.1, 3.85, 48.19], [-5.74, 0.38, 46.46], [-3.59, 0.49, 46.39], [-3.62, 3.81, 46.31], [-5.47, 3.95, 46.31], [-2.87, 5.31, 45.51], [-1.01, 5.42, 45.44], [-0.98, 2.19, 45.4], [-3.14, 2.27, 45.32], [-5.74, 5.36, 43.57], [-3.58, 5.45, 43.52], [-3.62, 2.21, 43.46], [-5.47, 2.34, 43.4], [-2.88, 3.69, 42.61], [-1.03, 3.82, 42.54], [-0.99, 0.58, 42.48], [-3.15, 0.66, 42.43], [-5.74, 3.75, 40.67], [-3.58, 3.83, 40.62], [-3.62, 0.59, 40.56], [-5.47, 0.72, 40.49], [-2.88, 2.07, 39.7], [-1.03, 2.2, 39.64], [-0.99, 5.55, 39.57], [-3.15, 5.63, 39.52], [-5.74, 2.13, 37.77], [-3.58, 2.21, 37.72], [-3.62, 5.56, 37.65], [-5.47, 5.69, 37.59], [-2.88, 0.45, 36.8], [-1.03, 0.58, 36.73], [-0.99, 3.93, 36.67], [-3.15, 4.01, 36.62], [-5.73, 0.53, 34.89], [-3.57, 0.61, 34.81], [-3.61, 3.95, 34.76], [-5.46, 4.04, 34.69], [-2.88, 5.43, 33.89], [-1.04, 5.58, 33.88], [-0.98, 2.33, 33.72], [-3.13, 2.42, 33.69], [-5.7, 5.54, 32.13], [-3.57, 5.55, 31.89], [-3.6, 2.34, 31.84], [-5.44, 2.43, 31.75], [-2.98, 3.77, 30.78], [-1.16, 4.08, 31.0], [-1.0, 0.7, 30.76], [-3.12, 0.79, 30.92]], "relaxed_positions_A": [[-9.71, 1.6, 6.74], [-11.66, 6.53, 7.98], [-11.66, 2.93, 7.93], [-9.71, 4.68, 8.84], [-11.66, 1.69, 10.22], [-9.71, 6.48, 11.16], [-9.71, 3.29, 11.22], [-11.66, 4.83, 12.34], [-9.71, 1.76, 13.46], [-11.66, 0.0, 14.58], [-11.66, 3.3, 14.58], [-9.71, 4.83, 15.7], [-11.66, 1.76, 16.82], [-9.71, 0.0, 17.94], [-9.71, 3.3, 17.94], [-7.77, 4.83, 19.07], [-9.71, 1.76, 20.19], [-11.66, 0.0, 21.31], [-11.66, 3.3, 21.31], [-9.71, 4.83, 22.43], [-11.66, 1.76, 23.55], [-9.47, 6.46, 24.64], [-9.63, 3.31, 24.61], [-7.78, 4.75, 25.98], [-9.49, 1.65, 26.73], [-11.55, -0.0, 27.98], [-11.65, 2.88, 27.58], [-10.21, 4.47, 28.99], [-5.83, 1.6, 6.74], [-7.77, 6.53, 7.98], [-7.77, 2.93, 7.93], [-5.83, 4.68, 8.84], [-7.77, 1.69, 10.22], [-5.83, 6.48, 11.16], [-5.83, 3.29, 11.22], [-7.77, 4.83, 12.34], [-5.83, 1.76, 13.46], [-7.77, 0.0, 14.58], [-7.77, 3.3, 14.58], [-5.83, 4.83, 15.7], [-7.77, 1.76, 16.82], [-5.83, 0.0, 17.94], [-5.83, 3.3, 17.94], [-3.89, 4.83, 19.07], [-5.83, 1.76, 20.19], [-7.77, 0.0, 21.31], [-7.77, 3.3, 21.31], [-5.83, 4.83, 22.43], [-7.77, 1.76, 23.55], [-5.92, 0.12, 25.7], [-5.8, 3.41, 24.73], [-3.83, 4.88, 25.9], [-5.78, 2.1, 27.48], [-9.03, 0.76, 29.03], [-7.84, 3.51, 28.65], [-5.73, 5.18, 28.96], [-1.94, 1.6, 6.74], [-3.89, 6.53, 7.98], [-3.89, 2.93, 7.93], [-1.94, 4.68, 8.84], [-3.89, 1.69, 10.22], [-1.94, 6.48, 11.16], [-1.94, 3.29, 11.22], [-3.89, 4.83, 12.34], [-1.94, 1.76, 13.46], [-3.89, 0.0, 14.58], [-3.89, 3.3, 14.58], [-1.94, 4.83, 15.7], [-3.89, 1.76, 16.82], [-1.94, 0.0, 17.94], [-1.94, 3.3, 17.94], [0.0, 4.83, 19.07], [-1.94, 1.76, 20.19], [-3.89, 0.0, 21.31], [-3.89, 3.3, 21.31], [-1.94, 4.83, 22.43], [-3.89, 1.76, 23.55], [-2.08, 0.1, 24.87], [-2.02, 3.35, 24.63], [-15.51, 4.86, 25.59], [-2.03, 1.92, 27.19], [-4.0, 0.92, 28.96], [-3.48, 3.78, 28.64], [-1.25, 5.31, 28.76], [-13.6, 1.6, 6.74], [-0.0, 6.53, 7.98], [-0.0, 2.93, 7.93], [-13.6, 4.68, 8.84], [-0.0, 1.69, 10.22], [-13.6, 6.48, 11.16], [-13.6, 3.29, 11.22], [-15.54, 4.83, 12.34], [-13.6, 1.76, 13.46], [-15.54, 0.0, 14.58], [-15.54, 3.3, 14.58], [-13.6, 4.83, 15.7], [-15.54, 1.76, 16.82], [-13.6, 0.0, 17.94], [-13.6, 3.3, 17.94], [-11.66, 4.83, 19.07], [-13.6, 1.76, 20.19], [-15.54, 0.0, 21.31], [-15.54, 3.3, 21.31], [-13.6, 4.83, 22.43], [-15.54, 1.76, 23.55], [-13.53, 6.56, 24.47], [-13.62, 3.27, 24.53], [-11.7, 4.75, 25.75], [-13.8, 1.52, 26.67], [-14.16, 0.61, 29.02], [-15.51, 3.33, 27.62], [-13.52, 4.13, 29.13], [-10.94, 2.02, 49.27], [-8.89, 2.09, 49.26], [-8.94, 5.43, 48.91], [-10.65, 5.59, 49.27], [-8.06, 0.35, 48.45], [-6.2, 0.44, 48.41], [-6.18, 3.86, 48.39], [-8.32, 3.86, 48.2], [-10.96, 0.39, 46.48], [-8.81, 0.51, 46.4], [-8.84, 3.83, 46.33], [-10.69, 3.97, 46.33], [-8.09, 5.33, 45.53], [-6.23, 5.44, 45.46], [-6.2, 2.21, 45.41], [-8.36, 2.29, 45.33], [-10.96, 5.38, 43.59], [-8.81, 5.47, 43.54], [-8.84, 2.23, 43.48], [-10.7, 2.36, 43.41], [-8.1, 3.7, 42.62], [-6.25, 3.83, 42.56], [-6.22, 0.59, 42.49], [-8.37, 0.68, 42.44], [-10.96, 3.76, 40.69], [-8.81, 3.85, 40.64], [-8.84, 0.61, 40.57], [-10.7, 0.74, 40.51], [-8.1, 2.08, 39.72], [-6.25, 2.21, 39.65], [-6.22, 5.57, 39.59], [-8.37, 5.65, 39.54], [-10.96, 2.14, 37.78], [-8.81, 2.23, 37.73], [-8.84, 5.58, 37.67], [-10.7, 5.71, 37.6], [-8.1, 0.47, 36.81], [-6.25, 0.59, 36.75], [-6.22, 3.95, 36.69], [-8.37, 4.03, 36.63], [-10.96, 0.56, 34.9], [-8.8, 0.6, 34.8], [-8.84, 3.96, 34.76], [-10.69, 4.08, 34.69], [-8.09, 5.42, 33.89], [-6.24, 5.57, 33.92], [-6.21, 2.3, 33.76], [-8.36, 2.43, 33.72], [-10.92, 5.63, 32.04], [-8.76, 5.5, 31.84], [-8.77, 2.34, 31.83], [-10.64, 2.46, 31.76], [-7.95, 3.72, 30.83], [-6.17, 4.03, 31.17], [-6.14, 0.64, 30.8], [-8.22, 0.77, 31.0], [-0.58, 2.02, 49.27], [-14.07, 2.09, 49.26], [-14.12, 5.43, 48.91], [-0.29, 5.59, 49.27], [-13.24, 0.35, 48.45], [-11.38, 0.44, 48.41], [-11.36, 3.86, 48.39], [-13.5, 3.86, 48.2], [-0.6, 0.39, 46.48], [-13.99, 0.51, 46.4], [-14.02, 3.83, 46.33], [-0.33, 3.97, 46.33], [-13.27, 5.33, 45.53], [-11.41, 5.44, 45.46], [-11.38, 2.21, 45.41], [-13.54, 2.29, 45.33], [-0.6, 5.38, 43.59], [-13.99, 5.47, 43.54], [-14.02, 2.23, 43.48], [-0.34, 2.36, 43.41], [-13.28, 3.7, 42.62], [-11.43, 3.83, 42.56], [-11.4, 0.59, 42.49], [-13.55, 0.68, 42.44], [-0.6, 3.76, 40.69], [-13.99, 3.85, 40.64], [-14.02, 0.61, 40.57], [-0.34, 0.74, 40.51], [-13.28, 2.08, 39.72], [-11.43, 2.21, 39.65], [-11.4, 5.57, 39.59], [-13.55, 5.65, 39.54], [-0.6, 2.14, 37.78], [-13.99, 2.23, 37.73], [-14.02, 5.58, 37.67], [-0.34, 5.71, 37.6], [-13.28, 0.47, 36.81], [-11.43, 0.59, 36.75], [-11.4, 3.95, 36.69], [-13.55, 4.03, 36.63], [-0.6, 0.57, 34.87], [-13.98, 0.64, 34.82], [-14.01, 3.98, 34.79], [-0.33, 4.09, 34.69], [-13.25, 5.45, 33.95], [-11.4, 5.61, 33.88], [-11.38, 2.31, 33.74], [-13.57, 2.47, 33.72], [-0.62, 5.55, 32.03], [-14.01, 5.58, 32.0], [-14.04, 2.38, 31.86], [-0.35, 2.56, 31.62], [-13.17, 3.86, 30.99], [-11.3, 4.06, 31.14], [-11.44, 0.76, 30.63], [-13.57, 0.8, 31.1], [-5.76, 2.02, 49.27], [-3.71, 2.09, 49.26], [-3.76, 5.43, 48.91], [-5.47, 5.59, 49.27], [-2.88, 0.35, 48.45], [-1.02, 0.44, 48.41], [-1.0, 3.86, 48.39], [-3.14, 3.86, 48.2], [-5.78, 0.39, 46.48], [-3.63, 0.51, 46.4], [-3.66, 3.83, 46.33], [-5.51, 3.97, 46.33], [-2.91, 5.33, 45.53], [-1.05, 5.44, 45.46], [-1.02, 2.21, 45.41], [-3.18, 2.29, 45.33], [-5.78, 5.38, 43.59], [-3.63, 5.47, 43.54], [-3.66, 2.23, 43.48], [-5.52, 2.36, 43.41], [-2.92, 3.7, 42.62], [-1.07, 3.83, 42.56], [-1.03, 0.59, 42.49], [-3.19, 0.68, 42.44], [-5.78, 3.76, 40.69], [-3.63, 3.85, 40.64], [-3.66, 0.61, 40.57], [-5.52, 0.74, 40.51], [-2.92, 2.08, 39.72], [-1.07, 2.21, 39.65], [-1.03, 5.57, 39.59], [-3.19, 5.65, 39.54], [-5.78, 2.14, 37.78], [-3.63, 2.23, 37.73], [-3.66, 5.58, 37.67], [-5.52, 5.71, 37.6], [-2.92, 0.47, 36.81], [-1.07, 0.59, 36.75], [-1.03, 3.95, 36.69], [-3.19, 4.03, 36.63], [-5.77, 0.54, 34.91], [-3.61, 0.62, 34.81], [-3.65, 3.97, 34.77], [-5.5, 4.06, 34.71], [-2.92, 5.43, 33.9], [-1.07, 5.59, 33.88], [-1.02, 2.35, 33.71], [-3.17, 2.44, 33.71], [-5.72, 5.55, 32.14], [-3.59, 5.55, 31.88], [-3.62, 2.35, 31.84], [-5.47, 2.44, 31.75], [-3.01, 3.78, 30.78], [-1.19, 4.09, 30.99], [-1.0, 0.69, 30.73], [-3.1, 0.8, 30.97]], "largest_force_eV_per_A": 0.066}, "notes_on_the_results": {"warnings": ["The joined cell has rearranged, moving an atom of Ag in AgScSe₂ by 1.8 Å, and another search could end elsewhere.", "The crystals have begun to react or mix, and the values include that. These atoms have lost at least half of their shortest bonds to their own crystal, and are bonded to the other: 1 Ag of AgScSe₂ (from Se to N)."]}, "run_times": ["structure search with the learned potential PET-MAD and D3 (280 atoms): 492 s on 16 vCPUs (Intel Xeon).", "r²SCAN+rVV10 potentials and edges of a bulk crystal in our DFT code, 2 runs (4 to 8 atoms): 3 to 5 s each on 16 vCPUs (AMD EPYC).", "HSE06 band edges of a bulk crystal in our DFT code, 2 runs (4 to 8 atoms): 9 to 14 s each on 16 vCPUs (AMD EPYC).", "r²SCAN+rVV10 relaxation of a slab in our DFT code (280 atoms): 3,227 s on 60 vCPUs (Intel Xeon).", "r²SCAN+rVV10 single point of a slab in our DFT code (280 atoms): 402 s on 60 vCPUs (Intel Xeon).", "r²SCAN+rVV10 relaxation of a slab in our DFT code, 2 runs (112 to 168 atoms): 396 to 565 s each on 16 vCPUs (Intel Xeon).", "r²SCAN+rVV10 single point of a slab in our DFT code, 2 runs (112 to 168 atoms): 108 to 239 s each on 16 vCPUs (Intel Xeon)."]}